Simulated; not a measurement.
{"property": "local vibrational modes of a defect", "host": "zinc-blende InP", "formula": "InP", "defect": "Si on a site of In paired with an interstitial H", "symbol": "Si_In–H_i", "charge": "0", "space_group_of_the_host": "F-43m", "series": ["Local modes of an interstitial H paired with another defect, in zinc-blende InP", "Local modes of Si_In–H_i in zinc-blende InP, by charge", "Local modes of Si_In–H_i(0) across hosts"], "method": "Every value is calculated by DFT, and not measured, in the plane-wave PAW program VASP 6.6.1, and is in the meta-GGA r²SCAN unless it's under another method's name. The cell has 64 sites, on the lattice of r²SCAN in our DFT code, with a shifted 2×2×2 k-mesh, a cutoff of 500 eV and the PAW files H_GW, In_d, P_GW and Si. Each run began with a rough one in PBEsol. The form and spin that it starts from were the lowest at this charge in HSE06, in a search of many sites, shapes and spins in our DFT code, on an earlier build, in which this charge is stable for some Fermi levels. That leaves out states whose carrier spreads into the host's bands. Such a search misses a lower form in about 4% of cases. r²SCAN relaxed that start, and moved each light atom (H#1 and Si#2) by ±0.02 Å along three axes. The other force constants began as the perfect supercell's in r²SCAN, with guessed springs for new bonds. Those that a local mode needs were then calculated, by further moves along it, until at least 95% of it lay along calculated moves. That analysis is by our own code. To compare methods, r²SCAN, the screened hybrid HSE06 and the GGAs PBEsol and RPBE were each set to relax the defect in a cell of 64 sites with one k-point, and to move it there along the highest of those modes, up to three (only the highest of a degenerate set), allowing for a small change in their shape. All keep that one lattice. Each method's own would change its values. A stretch's anharmonic levels solve Schrödinger's equation on r²SCAN's curve along that mode alone. That leaves out its coupling to bends, rotation and the neighbours' own motion, which matters most for H between two atoms or in a strong hydrogen bond. There is no dispersion term, spin–orbit coupling, temperature or zero-point expansion of the lattice.", "lab_check": "For modes of H, r²SCAN passed a check against 43 measured lines, mostly stretches, in Si, Ge, III–V and II–VI compounds and oxides. Taking the anharmonic fundamental where one is given, it was 3.3% off on average and 12% at worst, and its changes between defects in one host were 15% off, with the right sign in all 61 that were over 3%. Ten of those stretches have only a harmonic value, which was 5% too high on average. With the same anharmonic shifts, HSE06 was about 4% off (mostly too high), PBEsol 6% (mostly too low) and RPBE 3%. For modes of heavier atoms, r²SCAN passed a check against 45 measured lines in semiconductors, with none in an oxide. It found no mode for one. Its harmonic values of the rest were 2.0% off on average and 9% at worst, and its changes between defects in one host were 8% off, with the right sign in 269 of the 270 that were over 3%. HSE06 was about 2% off, and PBEsol and RPBE 3 to 4% too low. Over both H and heavier atoms, 45 isotope shifts were 4.6% off. Most of the measured lines were read in abstracts, reviews and tables, and no mode in a gap of the host's bands was among them.", "known_error": "No larger cell was tried in this host. In silicon, a cell of this size with this k-mesh mostly gave wavenumbers up to 3% lower than one of 216 sites, and another structure for H beside Pt or Ag. Harder PAW files at 950 eV changed 115 defects' modes by 0.5% on average and 7% at most. Moving every atom changed three defects' by at most 0.2%. A mode near a band's edge can count as local in one cell and not in another, and one can be missed if it's weakly localised, above all in a gap, or if it lies mostly on a displaced neighbour. Under 1,000 cm⁻¹ HSE06's values, which come from its forces, are now and then rough. ", "definitions": "A local mode here lies outside the perfect crystal's phonon bands (over 1% above their top, or in a gap and 2.5% clear of them), and has at least 30% of its kinetic energy on the light atoms and their neighbours. The defect's other atoms may have modes of their own, which are given apart, and only where they were calculated and lie over 2% above the bands. The point group is that of the atoms within about 3 Å of the defect, to 0.05 Å. Modes that it makes degenerate are given as one, at their mean, since the cell's shape and its k-points can split them, and can lower the point group too. Wavenumbers are harmonic unless they're called anharmonic, and are for each element's commonest isotope. Whether a mode shows in infrared absorption or Raman scattering isn't calculated. A light atom's force constants and own wavenumbers are with every other atom held, along its three principal axes, and aren't lines of a spectrum. Its quartiles are those of the wavenumbers among which its kinetic energy along that axis is shared once all atoms move. Inside the host's bands these are rough, since they rest mostly on the perfect crystal's force constants, and are no sharp lines. A small v is a vacancy.", "notes": ["In the run with a net spin of 2 μB the energy stopped changing before the density was self-consistent, so that energy is rough."], "structure_in_r²SCAN": {"shape": "One H lies between the sites, with 1 Si at 1.52 Å, 3 In at 2.68 Å and 6 P at 2.72 to 3.15 Å. One Si lies 0.72 Å from a 4-fold site of In, with 1 H at 1.52 Å and 4 P at 2.31 to 2.89 Å. Those two atoms are 1.52 Å apart.", "point_group": "C3v", "atoms_Å": {"H#1": "0.000 0.000 0.000", "Si#2": "-0.879 0.879 -0.880", "P#3": "0.117 2.716 0.116", "P#4": "-2.716 -0.116 0.116", "P#5": "0.118 -0.119 -2.716", "In#6": "-1.338 -1.637 -4.243", "In#7": "-4.241 -1.635 -1.341", "P#8": "-2.550 2.550 -2.548"}, "largest_force_left_eV/Å": 0.008}, "electrons_in_r²SCAN": {"net_spin_μB": 0, "least_gap_within_one_spin_at_the_k_point_eV": 1.86, "energies_of_other_net_spins_above_it_unrelaxed_with_64_sites_and_one_k_point_eV": {"2 μB": 1.89}}, "top_of_the_host's_phonon_bands_in_r²SCAN": "341 cm⁻¹, from the force constants of a perfect cell of 216 sites. Those lack the long-range field of the longest longitudinal optical waves, which may lie higher, or in a gap. Without that field a gap among the optical bands can also close, and a mode in it then isn't listed.", "local_modes": [{"r²SCAN_wavenumber_cm⁻¹": 1915, "degeneracy": 1, "lies": "461% above the host's phonon bands", "motion": "It mainly stretches Si#2–H#1.", "shares_of_its_kinetic_energy": {"H#1": 0.97, "Si#2": 0.03}, "moves_for_a_longest_of_1": {"H#1": "0.58 -0.58 0.58"}, "changes_of_bonds_with_those_moves": {"H#1–Si#2": 1.03}, "direction_of_H#1's_move": "0° from a ⟨111⟩ direction", "isotopes_in_r²SCAN": [{"change": "D in place of H at H#1", "wavenumber_cm⁻¹": 1373, "shift_cm⁻¹": -541.1, "ratio_of_H's_to_D's": 1.394}, {"change": "³⁰Si in place of ²⁸Si at Si#2", "wavenumber_cm⁻¹": 1913, "shift_cm⁻¹": -1.8}], "anharmonic_in_r²SCAN": {"fundamental_cm⁻¹": 1828, "change_from_the_harmonic_%": -4.5, "first_overtone_cm⁻¹": 3571, "fundamental_with_D_cm⁻¹": 1329, "ratio_of_H's_to_D's": 1.376, "change_in_Si#2–H#1_in_Å_and_energy_in_eV": ["-0.342 1.420", "-0.171 0.259", "0.000 0.000", "0.171 0.146", "0.342 0.454", "0.514 0.809"], "notes": ["Of the terms that are left out, the neighbours' giving way to its mean pull would by itself lower it by roughly 2%."]}, "by_method_with_64_sites_and_one_k_point_cm⁻¹": {"r²SCAN": 1908, "HSE06": 1907, "PBEsol": 1778, "RPBE": 1835}, "methods'_range_as_%_of_their_mean": 7.0}, {"r²SCAN_wavenumber_cm⁻¹": 899, "degeneracy": 2, "split_in_this_cell_into_cm⁻¹": [899, 899], "lies": "163% above the host's phonon bands", "motion": "H#1 moves across its bond to Si#2: a bend, or wag.", "shares_of_its_kinetic_energy": {"H#1": 0.98}, "isotopes_in_r²SCAN": [{"change": "D in place of H at H#1", "wavenumber_cm⁻¹": 643, "shift_cm⁻¹": -256.3, "ratio_of_H's_to_D's": 1.399}], "by_method_with_64_sites_and_one_k_point_cm⁻¹": {"r²SCAN": 907, "HSE06": 904, "PBEsol": 842, "RPBE": 882}, "methods'_range_as_%_of_their_mean": 7.4}, {"r²SCAN_wavenumber_cm⁻¹": 437, "degeneracy": 2, "split_in_this_cell_into_cm⁻¹": [438, 437], "lies": "28% above the host's phonon bands", "shares_of_its_kinetic_energy": {"Si#2": 0.59, "P#5": 0.13, "P#3": 0.13, "P#4": 0.13}, "isotopes_in_r²SCAN": [{"change": "³⁰Si in place of ²⁸Si at Si#2", "wavenumber_cm⁻¹": 429, "shift_cm⁻¹": -8.6}], "by_method_with_64_sites_and_one_k_point_cm⁻¹": {"r²SCAN": 431, "HSE06": 442, "PBEsol": 417, "RPBE": 431}, "methods'_range_as_%_of_their_mean": 5.8}, {"r²SCAN_wavenumber_cm⁻¹": 350, "degeneracy": 1, "lies": "3% above the host's phonon bands, but so near them that the longest longitudinal optical waves, which the cell lacks, may reach it", "motion": "It's mostly a motion of other atoms, with under a tenth of its kinetic energy on H#1 and Si#2.", "shares_of_its_kinetic_energy": {"P#3": 0.25, "P#4": 0.24, "P#5": 0.23, "Si#2": 0.03}, "moves_for_a_longest_of_1": {"H#1": "0.14 -0.13 0.16", "Si#2": "0.23 -0.22 0.21", "P#3": "0.11 0.99 0.02", "P#4": "-0.97 -0.13 0.03", "P#5": "0.04 -0.07 -0.97", "In#6": "0.04 0.05 0.04", "In#7": "0.04 0.06 0.04", "P#8": "0.02 -0.02 0.05"}, "changes_of_bonds_with_those_moves": {"H#1–Si#2": -0.13, "Si#2–P#4": 0.84, "Si#2–P#3": 0.84, "Si#2–P#5": 0.79}, "isotopes_in_r²SCAN": [{"change": "³⁰Si in place of ²⁸Si at Si#2", "wavenumber_cm⁻¹": 350, "shift_cm⁻¹": -0.4}]}, {"r²SCAN_wavenumber_cm⁻¹": 286, "degeneracy": 2, "split_in_this_cell_into_cm⁻¹": [287, 285], "lies": "in the gap between the host's phonon bands, from 179 to 295 cm⁻¹", "motion": "It's mostly a motion of other atoms, with under a tenth of its kinetic energy on H#1 and Si#2.", "shares_of_its_kinetic_energy": {"P#5": 0.25, "P#4": 0.21, "P#3": 0.12, "P#8": 0.09}}, {"r²SCAN_wavenumber_cm⁻¹": 283, "degeneracy": "unclear, as this cell splits it from a partner, or mixes it with another mode, or its partner was missed", "lies": "in the gap between the host's phonon bands, from 179 to 295 cm⁻¹", "motion": "It's mostly a motion of other atoms, with under a tenth of its kinetic energy on H#1 and Si#2.", "shares_of_its_kinetic_energy": {"P#3": 0.4, "P#4": 0.2, "P#8": 0.06, "P#5": 0.05}, "moves_for_a_longest_of_1": {"H#1": "-0.04 -0.16 -0.37", "Si#2": "-0.07 0.02 -0.19", "P#3": "0.73 -0.34 0.59", "P#4": "0.11 -0.51 0.47", "P#5": "0.12 -0.08 -0.32", "P#8": "-0.22 0.30 0.01"}, "changes_of_bonds_with_those_moves": {"Si#2–P#4": 0.36, "Si#2–P#3": 0.4, "Si#2–P#5": 0.23}}, {"r²SCAN_wavenumber_cm⁻¹": 205, "degeneracy": 2, "split_in_this_cell_into_cm⁻¹": [206, 204], "lies": "in the gap between the host's phonon bands, from 179 to 295 cm⁻¹", "shares_of_its_kinetic_energy": {"Si#2": 0.24, "P#3": 0.13, "P#4": 0.13, "P#5": 0.13, "In#6": 0.04, "In#7": 0.04}, "isotopes_in_r²SCAN": [{"change": "³⁰Si in place of ²⁸Si at Si#2", "wavenumber_cm⁻¹": 203, "shift_cm⁻¹": -1.7}]}], "light_atoms_in_r²SCAN": [{"atom": "H#1", "neighbours_Å": {"Si#2": 1.523}, "principal_axes": [{"axis": "-0.58 0.58 -0.58", "force_constant_eV/Å²": 13.2, "own_wavenumber_cm⁻¹": 1887, "quartiles_cm⁻¹": [1910, 1910, 1910]}, {"axis": "0.67 -0.07 -0.74", "force_constant_eV/Å²": 2.94, "own_wavenumber_cm⁻¹": 891, "quartiles_cm⁻¹": [900, 900, 900]}, {"axis": "0.47 0.81 0.34", "force_constant_eV/Å²": 2.94, "own_wavenumber_cm⁻¹": 891, "quartiles_cm⁻¹": [900, 900, 900]}], "harmonic_zero_point_energy_saved_by_D_meV": 66}, {"atom": "Si#2", "neighbours_Å": {"H#1": 1.523, "P#4": 2.314, "P#3": 2.314, "P#5": 2.315}, "principal_axes": [{"axis": "-0.57 0.55 -0.61", "force_constant_eV/Å²": 13.7, "own_wavenumber_cm⁻¹": 365, "quartiles_cm⁻¹": [150, 150, 180]}, {"axis": "0.71 0.70 -0.04", "force_constant_eV/Å²": 13.6, "own_wavenumber_cm⁻¹": 364, "quartiles_cm⁻¹": [210, 440, 440]}, {"axis": "-0.40 0.46 0.79", "force_constant_eV/Å²": 13.6, "own_wavenumber_cm⁻¹": 364, "quartiles_cm⁻¹": [200, 440, 440]}]}], "bonds_by_method_with_64_sites_and_one_k_point_Å": {"H#1–Si#2": {"r²SCAN": 1.522, "HSE06": 1.526, "PBEsol": 1.552, "RPBE": 1.538}}, "host_crystal": {"primitive_cell_Å": ["2.9534 -2.9534 0.0000", "-2.9534 0.0000 -2.9533", "2.9534 2.9534 0.0000"], "supercell_matrices": {"64 sites": [[-2, -4, -2], [-2, 0, 2], [-2, 0, -2]]}}, "run_times": ["r²SCAN relaxation, force constants and local modes, in VASP, in the small cell, on a 2×2×2 k-mesh (65 atoms): 10,569 s on 32 vCPUs (Intel Xeon).", "r²SCAN relaxation and displacements, in VASP, in the small cell (65 atoms): 1,492 s on 16 vCPUs (Intel Xeon).", "HSE06 relaxation and displacements, in VASP, in the small cell (65 atoms): 3,480 s on 32 vCPUs (AMD EPYC).", "PBEsol relaxation and displacements, in VASP, in the small cell (65 atoms): 506 s on 16 vCPUs (Intel Xeon).", "RPBE relaxation and displacements, in VASP, in the small cell (65 atoms): 766 s on 16 vCPUs (AMD EPYC).", "r²SCAN single point at another spin, in VASP, in the small cell (65 atoms): 216 s on 16 vCPUs (Intel Xeon)."]}